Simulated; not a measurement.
{"material": "R-3m Bi(01-12) on Fm-3m MgO(100)", "family": "metals on semiconductors and insulators", "design": {"substrate": "MgO", "film": "Bi", "fit": 1}, "method": "One abrupt interface between two stoichiometric slabs in vacuum, at 0 K, with the film strained to the substrate. Indices are on the axes of each space group's standard setting. Each crystal was relaxed beforehand in r²SCAN+rVV10 in VASP. The learned potential PET-MAD ranked its faces and endings, and with D3 chose the arrangement, and but for magnetic metals and some other magnets set the film's thinning and inner displacements and each slab's far face, which DFT holds as they are. r²SCAN+rVV10 in our DFT code (PAW, 480 eV, dipole correction) relaxed up to 6 Å on each side of the interface, and the same atoms of each slab alone, for up to three pairs of endings. The values are those of the pair with the highest work of separation less the cost of its two cuts, which is the potential's less what the bare slabs gain in DFT. Band edges are those of the unstrained bulk crystals in HSE06, plus any spin–orbit shift from r²SCAN in VASP, lined up by the atoms' potentials in each slab's middle, and followed to the interface along any field there.", "check_against_measurements": {"summary": "The barriers were compared with published measurements on 249 pairs, whatever face was measured and with a pair's two barriers related by its measured gap, and were 0.45 eV off for electrons and 0.53 for holes (root mean square), with the largest misses on wide gaps. Their differences between two substrates under one metal beat predicting none, though for electrons only narrowly without the gaps of over 5 eV, but those between two metals on one substrate didn't: they were 0.44 eV off against 0.38, though 70% of those measured at 0.2 eV or more had the right sign. The works were compared with those of 62 pairs, mostly from liquid drops on ceramics or glass and then raised by 28% (the median by which the solid metals' calculated surface energies exceed their liquids' measured surface tensions), and were 0.76 J/m² too high on average, most of all on nitrides, SiC and diamond, and their differences were worse than predicting none (1.04 against 0.54 J/m²). The dipole is unchecked. Where two metals' barriers were calculated to differ by 0.65 eV or more, the measured difference was typically a third of that, so a ranking of metals is the calculation's, and may not hold in real contacts. The 25 electron barriers that were calculated at 0.6 eV or less, with 1.5 eV or more for holes, were 0.5 eV too low on average. About a fifth of the library was added after this comparison: most of its magnets, ordered alloys and semimetals, every crystal of over 24 atoms, and those with Pr, Nd or a noble gas. Eleven electron barriers with those metals, seven of them Cr's, were then 0.77 eV off, or 0.43 without Cr on BN, which was 2.2 eV too low. Three more were stopped unfinished.", "properties": {"electron barrier": {"bar": "missed, with an error in a change of substrate of 0.63 eV, against a bar of 0.40 and 1.31 for predicting no change", "least_change_taken_as_resolved": "0.65 eV"}, "hole barrier": {"bar": "missed, with an error in a change of substrate of 0.80 eV, against a bar of 0.40 and 1.71 for predicting no change", "least_change_taken_as_resolved": "0.8 eV"}}, "failed": {"a barrier's change between two metals on one substrate": "an error of 0.44 eV, against a bar of 0.40 and 0.38 for predicting no change", "work of separation": "an error in a change of 1.04 J/m², against a bar of 0.45 and 0.54 for predicting no change"}}, "known_limit": "Against measurements of liquid metals on crystals with a gap, this method's works of separation did worse than predicting no change. They are those of ideal, clean faces, and can be many times the measured ones, above all on diamond, SiC and nitrides. Our DFT code often warns that a k-mesh, which is shifted off Γ, lacks the crystal's symmetry. For 107 bulk crystals with that warning, the HSE06 gaps were within 0.1 eV of VASP's. Its effect on the slabs is untested.", "warnings": ["So thin a slab of Bi(01-12) tends to pair its four planes into two bilayers, and then lacks the bulk's interior.", "Nothing tests how far the two crystals would react in time, or whether this interface could be grown. Other faces, endings or oxygen contents can give very different values."], "caution": "Some of these results are doubtful; see the notes after them.", "substrate": {"formula": "MgO", "space_group": "Fm-3m", "lattice_lengths_A": [4.185, 4.185, 4.185], "face": "(100)", "cells_in_the_ending": 1, "outer_planes_before_relaxing": "MgO, MgO at 2.1 Å", "on_the_relaxed_bare_face": "each element's outermost atom lies at a depth of 0.0 Å for O and 0.0 Å for Mg", "hse06_gap_eV": 6.69, "r2scan_rvv10_gap_without_spin_orbit_coupling_eV": 5.78, "spin_orbit_coupling_included": false, "bare_ionisation_energy_eV": 6.3, "bare_electron_affinity_eV": -0.39}, "film": {"formula": "Bi", "space_group": "R-3m", "lattice_lengths_A": [4.524, 4.524, 12.052], "face": "(01-12)", "cells_in_the_ending": 1, "outer_planes_before_relaxing": "Bi₂, Bi₂ at 3.4 Å", "note": "The lattice lengths are the unstrained crystal's, and the bare levels the strained film's.", "bare_work_function_eV": 4.14}, "fit": "2 cells of Bi(01-12) on 5 of MgO(100), with [2-201] along [01-3], in 43.8 Å² and 106 atoms; the film is strained by +3.4% and −2.4% in the plane and +0.2% along its normal", "values": {"electron_barrier_eV": 4.25, "hole_barrier_eV": 2.44, "work_of_separation_J_per_m2": 0.41, "shortest_distance_across_A": 3.43, "interface_dipole_eV": 0.28}, "standard_errors": {"electron_barrier_eV": 0.05, "hole_barrier_eV": 0.05, "interface_dipole_eV": 0.05}, "definitions": {"electron_barrier_eV": "The substrate's conduction edge less the Fermi level.", "hole_barrier_eV": "The Fermi level less the substrate's valence edge.", "work_of_separation_J_per_m2": "The energy to part the interface into two relaxed slabs, with the film still strained.", "shortest_distance_across_A": "The shortest distance between an atom of the substrate and one of the film.", "interface_dipole_eV": "How far joining raises the film's levels against the substrate's, from where a common vacuum level puts them.", "standard_errors": "Rough allowances for tied endings, a field in a slab, charge in r²SCAN's bands or a semimetal's gap on the k-mesh. They aren't statistical, and leave out the method's own error."}, "search": ["the learned potential PET-MAD, with D3's dispersion, relaxed 32 placings, and has a work of separation of 0.52 J/m² for this one", "MgO ends, before relaxing and in one cell of its face, in MgO, MgO at 2.1 Å", "Bi ends, before relaxing and in one cell of its face, in Bi₂, Bi₂ at 3.4 Å"], "other_endings": [], "bonding": "shortest distance across 3.43 Å (Bi–O, the film's atom first); contacts within 1.17 times their covalent radii and 0.7 Å of both atoms' shortest: none", "structure": {"cell_A": [[2.959, 5.918, 0.0], [-5.918, 2.959, 0.0], [0.0, 0.0, 43.2]], "symbols": "Mg O Mg O Mg O Mg O Mg O Mg O Mg O Mg O Mg O Mg O Mg O Mg O Mg O Mg O Mg O Mg O Mg O Mg O Mg O Mg O Mg O Mg O Mg O Mg O Mg O Mg O Mg O Mg O Mg O Mg O Mg O Mg O Mg O Mg O Mg O Mg O Mg O Mg O Mg O Mg O Mg O Mg O Mg O Mg O Mg O Bi Bi Bi Bi Bi Bi Bi Bi Bi Bi Bi Bi Bi Bi Bi Bi", "substrate_atoms": 90, "positions_from_the_learned_potential_A": [[-2.96, 2.96, 6.8], [-1.48, 4.44, 6.78], [-1.48, 4.44, 8.89], [-2.96, 2.96, 8.9], [-0.0, 5.92, 10.98], [-1.48, 4.44, 11.0], [-1.48, 4.44, 13.08], [-2.96, 5.92, 13.08], [-2.96, 2.96, 15.17], [-1.48, 4.44, 15.17], [-1.48, 4.44, 17.27], [-0.0, 2.96, 17.27], [-2.96, 2.96, 19.37], [-1.48, 4.44, 19.34], [-1.48, 4.44, 21.47], [-2.96, 2.96, 21.43], [-2.95, 2.96, 23.57], [-1.47, 4.44, 23.54], [-2.96, 5.92, 6.8], [-1.48, 7.4, 6.78], [-1.48, 7.4, 8.89], [-2.96, 5.92, 8.9], [-2.96, 2.96, 10.98], [-1.48, 7.4, 11.0], [-1.48, 7.4, 13.08], [-2.96, 8.88, 13.08], [-2.96, 5.92, 15.17], [-1.48, 7.4, 15.17], [-1.48, 7.4, 17.27], [-0.0, 5.92, 17.27], [-2.96, 5.92, 19.37], [-1.48, 7.4, 19.34], [-1.48, 7.4, 21.47], [-2.96, 5.92, 21.43], [-2.96, 5.92, 23.57], [-1.48, 7.39, 23.54], [2.96, 5.92, 6.8], [-4.44, 4.44, 6.78], [-4.44, 4.44, 8.89], [2.96, 5.92, 8.9], [-2.96, 5.92, 10.98], [-4.44, 4.44, 11.0], [-4.44, 4.44, 13.08], [0.0, 2.96, 13.08], [0.0, 0.0, 15.17], [-4.44, 4.44, 15.17], [-4.44, 4.44, 17.27], [-2.96, 2.96, 17.27], [-5.92, 2.96, 19.37], [-4.44, 4.44, 19.34], [-4.44, 4.44, 21.47], [-5.92, 2.96, 21.43], [-5.91, 2.96, 23.57], [-4.43, 4.44, 23.54], [-0.0, 2.96, 6.8], [1.48, 4.44, 6.78], [1.48, 4.44, 8.89], [-0.0, 2.96, 8.9], [2.96, 5.92, 10.98], [1.48, 4.44, 11.0], [1.48, 4.44, 13.08], [0.0, 5.92, 13.08], [0.0, 2.96, 15.17], [1.48, 4.44, 15.17], [1.48, 4.44, 17.27], [-2.96, 5.92, 17.27], [0.0, 2.96, 19.37], [1.48, 4.44, 19.34], [1.48, 4.44, 21.47], [0.0, 2.96, 21.43], [0.0, 2.95, 23.56], [1.49, 4.44, 23.53], [-0.0, 5.92, 6.8], [-1.48, 1.48, 6.78], [-1.48, 1.48, 8.89], [-0.0, 5.92, 8.9], [-0.0, 2.96, 10.98], [-1.48, 1.48, 11.0], [-1.48, 1.48, 13.08], [-2.96, 2.96, 13.08], [0.0, 5.92, 15.17], [-1.48, 1.48, 15.17], [-1.48, 1.48, 17.27], [2.96, 5.92, 17.27], [0.0, 5.92, 19.37], [-1.48, 1.48, 19.34], [-1.48, 1.48, 21.46], [0.0, 5.92, 21.43], [0.01, 5.92, 23.55], [-1.48, 1.48, 23.53], [1.22, 4.01, 36.42], [-0.6, 0.94, 36.38], [-0.34, 1.01, 33.34], [0.82, 3.87, 33.35], [-3.46, 2.29, 29.85], [-0.83, 0.67, 29.86], [-0.52, 0.78, 26.85], [0.64, 3.65, 26.85], [-3.22, 2.53, 36.42], [-2.08, 5.38, 36.38], [-1.82, 5.45, 33.34], [-3.62, 2.39, 33.35], [0.93, 3.74, 29.87], [-2.32, 5.16, 29.86], [-2.0, 5.26, 26.84], [-3.77, 2.18, 26.84]], "relaxed_positions_A": [[-2.96, 2.96, 6.8], [-1.48, 4.44, 6.78], [-1.48, 4.44, 8.89], [-2.96, 2.96, 8.9], [-0.0, 5.92, 10.98], [-1.48, 4.44, 11.0], [-1.48, 4.44, 13.08], [-2.96, 5.92, 13.08], [-2.96, 2.96, 15.17], [-1.48, 4.44, 15.17], [-1.48, 4.44, 17.27], [0.0, 2.96, 17.27], [-2.96, 2.96, 19.37], [-1.48, 4.44, 19.36], [-1.48, 4.44, 21.47], [-2.96, 2.96, 21.46], [-2.96, 2.96, 23.56], [-1.48, 4.44, 23.58], [-2.96, 5.92, 6.8], [-1.48, 7.4, 6.78], [-1.48, 7.4, 8.89], [-2.96, 5.92, 8.9], [-2.96, 2.96, 10.98], [-1.48, 7.4, 11.0], [-1.48, 7.4, 13.08], [-2.96, 8.88, 13.08], [-2.96, 5.92, 15.17], [-1.48, 7.4, 15.17], [-1.48, 7.4, 17.27], [0.0, 5.92, 17.27], [-2.96, 5.92, 19.37], [-1.48, 7.4, 19.36], [-1.48, 7.4, 21.47], [-2.96, 5.92, 21.46], [-2.96, 5.92, 23.56], [-1.48, 7.4, 23.58], [2.96, 5.92, 6.8], [-4.44, 4.44, 6.78], [-4.44, 4.44, 8.89], [2.96, 5.92, 8.9], [-2.96, 5.92, 10.98], [-4.44, 4.44, 11.0], [-4.44, 4.44, 13.08], [0.0, 2.96, 13.08], [0.0, 0.0, 15.17], [-4.44, 4.44, 15.17], [-4.44, 4.44, 17.27], [-2.96, 2.96, 17.27], [-5.92, 2.96, 19.37], [-4.44, 4.44, 19.36], [-4.44, 4.44, 21.47], [-5.92, 2.96, 21.46], [-5.92, 2.96, 23.56], [-4.44, 4.44, 23.58], [-0.0, 2.96, 6.8], [1.48, 4.44, 6.78], [1.48, 4.44, 8.89], [-0.0, 2.96, 8.9], [2.96, 5.92, 10.98], [1.48, 4.44, 11.0], [1.48, 4.44, 13.08], [0.0, 5.92, 13.08], [0.0, 2.96, 15.17], [1.48, 4.44, 15.17], [1.48, 4.44, 17.27], [-2.96, 5.92, 17.27], [0.0, 2.96, 19.37], [1.48, 4.44, 19.36], [1.48, 4.44, 21.47], [-0.0, 2.96, 21.46], [-0.0, 2.95, 23.56], [1.48, 4.44, 23.59], [-0.0, 5.92, 6.8], [-1.48, 1.48, 6.78], [-1.48, 1.48, 8.89], [-0.0, 5.92, 8.9], [-0.0, 2.96, 10.98], [-1.48, 1.48, 11.0], [-1.48, 1.48, 13.08], [-2.96, 2.96, 13.08], [0.0, 5.92, 15.17], [-1.48, 1.48, 15.17], [-1.48, 1.48, 17.27], [2.96, 5.92, 17.27], [0.0, 5.92, 19.37], [-1.48, 1.48, 19.36], [-1.48, 1.48, 21.47], [0.0, 5.92, 21.46], [0.0, 5.92, 23.56], [-1.48, 1.48, 23.58], [1.06, 3.81, 36.46], [-0.76, 0.74, 36.43], [-0.5, 0.82, 33.39], [0.66, 3.67, 33.4], [-3.45, 2.3, 29.96], [-0.82, 0.7, 29.96], [-0.51, 0.85, 26.9], [0.68, 3.68, 26.92], [-3.38, 2.33, 36.46], [-2.24, 5.18, 36.43], [-1.98, 5.25, 33.39], [-3.78, 2.19, 33.4], [0.97, 3.77, 29.99], [-2.3, 5.16, 29.94], [-1.95, 5.23, 26.89], [-3.83, 2.18, 26.9]], "largest_force_eV_per_A": 0.059}, "notes_on_the_results": {"warnings": ["Bi has few states at its Fermi level, which its faces, strain or doping can therefore move, and it's calculated without spin–orbit coupling. On this k-mesh its slab shows a gap of 0.11 eV, within which that level is unsure, and the standard errors allow half of it."]}, "run_times": ["structure search with the learned potential PET-MAD and D3 (106 atoms): 109 s on 16 vCPUs (Intel Xeon).", "r²SCAN+rVV10 potentials and edges of a bulk crystal in our DFT code (2 atoms): 6 s on 16 vCPUs (Intel Xeon).", "HSE06 band edges of a bulk crystal in our DFT code (2 atoms): 4 s on 16 vCPUs (AMD EPYC).", "r²SCAN+rVV10 relaxation of a slab in our DFT code, 3 runs (16 to 106 atoms): 73 to 1,241 s each on 16 vCPUs (Intel Xeon).", "r²SCAN+rVV10 single point of a slab in our DFT code (106 atoms): 631 s on 60 vCPUs (Intel Xeon).", "r²SCAN+rVV10 single point of a slab in our DFT code, 2 runs (16 to 90 atoms): 84 to 296 s each on 16 vCPUs (Intel Xeon)."]}